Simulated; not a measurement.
{"reaction": "Zr(N(CH3)2)4 + HCOOH → Zr(N(CH3)2)3(HCOO) + HN(CH3)2", "what": "Protolysis in the gas: the HCOO of HCOOH takes the place of N(CH3)2 on Zr, and that leaves with its H.", "abbreviations": {"HCOO": "formate"}, "about": "One reaction of two uncharged molecules in the gas. The first is a precursor for atomic layer or chemical vapour deposition, a fragment of one or the product of its earlier exchanges, and the other a co-reactant, etchant, by-product or radical that it may meet. Such reactions run where doses overlap, and are only analogues of those on a surface. The reaction was listed by rule, so the same pair may react faster in another way, and its molecules may never have been made. Each is taken as a monomer, though some, such as BH3 and many of Al's, dimerise. Formulas show which atoms are joined, and no multiple bonds.", "method": {"program": "PySCF 2.15.1, in Gaussian basis sets with density fitting. Elements beyond Kr have scalar-relativistic core potentials, and lighter ones no relativity.", "search": "The learned potential OrbMol-v2 searched each molecule's shapes, conformers and spins. It sought the path from random guesses with the bonds half made, and by drawing the free molecules together, and followed each saddle down on both sides. Isomers of one complex are taken to interconvert freely.", "structures": "The lowest few forms of each molecule and the lowest path's saddles were relaxed in ωB97X-D3(BJ), in def2-TZVP with def2-SVP on C and H. So were that path's intermediates, and the reactants' complex and the deepest one where the potential binds them by over 34 kJ/mol, in one whole spin. That functional also gave the harmonic vibrations (by finite differences), the dipoles, the Mayer bond orders and the Hirshfeld charges, whose free atoms are spherical, spin-restricted Hartree–Fock ones.", "energies": "Single points on those structures in def2-TZVPD, with no counterpoise correction. ωB97M-V is the main method, and each molecule has the spin that is lowest in it. Open shells are unrestricted, and so is a singlet saddle, pair's complex or molecule with a partly filled d shell, where ωB97X-D3(BJ) finds that lower. Those states were tested for stability only in that functional, from which the others start. The d⁰ molecules of Cr, Ru and Os were tested too, unless a doubt says otherwise, but are taken as open shells only where all four functionals prefer that by 8 kJ/mol or more, since exact exchange favours it. Other singlet molecules are restricted and untested. r²SCAN has no exact exchange, and usually puts barriers too low. Spin–orbit coupling is left out, but for the levels of free O, OH and halogen atoms, which are from separate first-order PBE0 runs in our DFT code.", "thermal_terms": "Ideal gases at 1 bar, of rigid rotors with unscaled harmonic vibrations, each in one conformer. The entropy of modes under about 100 cm⁻¹ is damped by Grimme's formula. All the methods share these terms.", "rates": "Transition-state theory from the free reactants over each saddle, with Eckart's tunnelling. That is in series with their meeting, as hard spheres 5 Å across, and with the products' parting, by detailed balance with such a meeting (or for a single product, with its falling apart at kT/h). They're forward rates, in the limit of high pressure, with any complex in a steady state. An error of 10 kJ/mol changes one eightfold at 300 °C. The shared entropies' error can be tenfold too, and isn't in the spread."}, "known_errors": ["Against measurements on small molecules, ωB97M-V missed three of our five marks. Its reaction enthalpies are off by 7 kJ/mol on average (8%) in 27 cases with no transition metal, which passed, and by 20 (24%) in 14 with one, which missed. Its 16 rates of abstraction are off threefold on average, which passed. Its 12 other rates are off twentyfold, and their changes between like cases by 106%, which missed. The worst are its only two of transition metals: Ti(NMe2)4 with NH3 is ten million times too slow, for no known reason, and Fe(CO)4 with H2, which changes spin, 20,000 times too fast. Its 20 activation energies are off by 7 kJ/mol (42%), which missed. In that order CCSD(T), which lacks that Ti case, is off by 6%, 16%, elevenfold, eightfold and 21%. Four more cases have no calculated rate. Nearly all the rates are of silanes and germanes, and none is of Mo, W, Ru, Rh or Ir, nor of an exchange between centres, a silylation, an addition to an oxo or a transfer of O.", "In 47 random cases with a rate, most of them small, a separate search from other random starts gave one over ten times higher in 1 (2%), by 300,000 times, and over ten times lower in 2.", "DFT refines only the potential's lowest saddle for a stage, unless that fails. "], "molecules": {"Zr(N(CH3)2)4": {"spin": "singlet", "reacting_bonds": ["Zr–N 2.05 Å, order 0.90"], "charges_e": ["Zr +0.67"], "dipole_D": 0.02, "symmetry_number": 2}, "HCOOH": {"spin": "singlet", "reacting_bonds": ["H–O 0.97 Å, order 0.95"], "dipole_D": 1.52, "symmetry_number": 1}, "Zr(N(CH3)2)3(HCOO)": {"spin": "singlet", "reacting_bonds": ["Zr–O 2.28 Å, order 0.45; summed over that group's 2 donor atoms, 0.85"], "charges_e": ["Zr +0.67"], "dipole_D": 0.73, "symmetry_number": 1}, "HN(CH3)2": {"spin": "singlet", "reacting_bonds": ["H–N 1.01 Å, order 0.98"], "dipole_D": 1.07, "symmetry_number": 1}}, "reaction_enthalpy_at_298_K_kJ_mol": {"ωB97M-V": -111.3, "PW6B95-D3(BJ)": -109.2, "PBE0-D3(BJ)": -101.8, "r²SCAN-D4": -109.7, "range": "9.5 kJ/mol, 9% of their mean size", "signs": "agree"}, "of_which_zero_point_kJ_mol": 6.0, "reaction_entropy_at_298_K_J_mol_K": -2.4, "ωB97M-V_reaction_free_energy_at_1_bar_kJ_mol": {"100 °C": -110.9, "200 °C": -111.3, "300 °C": -111.9, "400 °C": -112.5}, "paths": [{"whole_spin": "singlet", "tries": 88, "path": "The lowest found. A lower one may exist.", "stages": [{"no_barrier": "On the potential the free reactants can fall together into the products' complex with no barrier. ωB97X-D3(BJ) single points at 25 places on that approach, from +8 to -170 kJ/mol over those molecules in their lowest spins, show none over 4 kJ/mol, though one between two of them wouldn't show, and that functional and basis tend to bind more than ωB97M-V does."}], "lowest_complexes_found": [{"what": "the products' complex", "enthalpy_over_the_free_reactants_at_298_K_kJ_mol": {"ωB97M-V": -187.8, "PW6B95-D3(BJ)": -180.6, "PBE0-D3(BJ)": -168.2, "r²SCAN-D4": -177.6, "range": "19.6 kJ/mol, 11% of their mean size", "signs": "agree"}, "entropy_at_298_K_J_mol_K": -187.0, "parting": ["Zr–N 2.53 Å, order 0.23", "H–O 2.67 Å, order 0.00"], "forming": ["Zr–O 2.29 Å, order 0.46; summed over that group's 2 donor atoms, 0.88", "H–N 1.02 Å, order 0.94"], "charge_on_the_first_reactants_atoms_e": 0.15}, {"what": "the reactants' complex", "enthalpy_over_the_free_reactants_at_298_K_kJ_mol": {"ωB97M-V": -46.1, "PW6B95-D3(BJ)": -44.4, "PBE0-D3(BJ)": -49.5, "r²SCAN-D4": -52.2, "range": "7.8 kJ/mol, 16% of their mean size", "signs": "agree"}, "entropy_at_298_K_J_mol_K": -171.4, "parting": ["Zr–N 2.14 Å, order 0.65", "H–O 1.05 Å, order 0.78"], "forming": ["Zr–O 3.64 Å, order 0.06", "H–N 1.60 Å, order 0.17"], "charge_on_the_first_reactants_atoms_e": 0.14}]}], "rates": {"no_saddle": "The methods enter only by the reaction's free energy, so their agreement says nothing of the rate's error.", "°C": [100, 200, 300, 400], "log10_rate_constant_cm3_per_molecule_and_s": {"hard spheres": [-9.5, -9.4, -9.4, -9.3]}, "ωB97M-V_log10_chance_per_collision": [0.0, 0.0, 0.0, 0.0], "ωB97M-V_limited_at_300_°C_by": "the reactants' meeting, so this is only a ceiling, and the need to line up can make the real rate far lower"}, "run_times": ["search over shapes, conformers and spins, with the learned potential OrbMol-v2, 2 runs (32 to 37 atoms): 160 to 177 s each on 16 vCPUs (AMD EPYC).", "ωB97X-D3(BJ) relaxations and vibrations, and single points in four functionals, in PySCF, 2 runs (32 to 37 atoms): 5,039 to 5,723 s each on 16 vCPUs (AMD EPYC).", "search over shapes, conformers and spins, with the learned potential OrbMol-v2, 2 runs (5 to 10 atoms): 21 to 25 s each on 4 vCPUs (AMD EPYC).", "ωB97X-D3(BJ) relaxations and vibrations, and single points in four functionals, in PySCF, 2 runs (5 to 10 atoms): 63 to 95 s each on 4 vCPUs (AMD EPYC).", "search for a reaction's path, with the learned potential OrbMol-v2 (42 atoms): 3,402 s on 16 vCPUs (AMD EPYC).", "ωB97X-D3(BJ) single points along a path, in PySCF (42 atoms): 1,999 s on 32 vCPUs (AMD EPYC).", "ωB97X-D3(BJ) relaxation of a complex, its vibrations, and single points in four functionals, in PySCF, 2 runs (42 atoms): 8,407 to 8,979 s each on 32 vCPUs (AMD EPYC, Intel Xeon)."]}